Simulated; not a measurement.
{"formula": "Ba5Pt2Ge", "space_group": "I4/mcm", "property": "magnetic ground state among collinear orders", "method": {"name": "r²SCAN", "program": "dft", "known_error": "On metals with no moment on V to Ni or in an f shell in our tests, it told rightly whether a magnet has a net moment or is an antiferromagnet in 4 of 7, gave moments to 7 of 18 that have no magnetic order, and made weak magnets' moments several times too large. Its competing phases and elements may have used any of our builds. Put on one zero, their energies agreed within 0.13 meV per atom in nine of ten, but about one magnetic run in fifty ended in another state."}, "notes": ["The values with spin–orbit coupling rest on a further run, with no atom moved and the spins started along c. All the others leave it out."], "caution": "Some of these results are doubtful; see the notes after them.", "values": {"magnetic_order": "ferromagnetic", "kind_of_order_is_decided_in_this_method": false, "net_moment_μB_per_formula_unit": 0.45, "magnetisation_T": 0.019, "spin_polarisation_at_fermi_level_percent": -13, "with_spin_orbit": {"net_spin_moment_μB_per_formula_unit": 0.48}, "without_it_on_the_same_k_points": {"net_spin_moment_μB_per_formula_unit": 0.49}, "list_of_orders": [{"order": "parallel spins", "energy_meV_per_magnetic_atom": 0}, {"order": "no moments", "energy_meV_per_magnetic_atom": 5.6}]}, "structure": {"cell": {"a": 8.484, "c": 15.576}, "sites": [["Ba", "4c", 0, 0, 0], ["Ba", "16l", 0.1757, 0.6757, 0.1393], ["Pt", "8h", 0.3824, 0.8824, 0], ["Ge", "4a", 0, 0, 0.25]], "relaxed_in": "r²SCAN", "starting_structure": "a guess, made by putting other elements into another crystal's structure, and relaxing or resizing it with learned potentials"}, "ground_state": {"method": "r²SCAN", "program": "dft", "energy_above_hull_meV_per_atom": 36}, "notes_on_the_results": {"notes": ["By their coarse meshes of k-points, the list's energies can be several meV off.", "The polarisation is averaged over about 0.1 eV, and is negative since it favours the minority spin.", "The magnetic order is undecided, since a rougher run with opposed spins, which are slight within the atomic spheres, ended near or below parallel spins and wasn't followed up. The values are for the lowest of the other states. The moment lies between the atoms. DFT often gives a metal weak moments that the real one lacks, so this one's may not be real.", "No state is clearly lower than this one, of those found from five collinear starts. The list's distances and energies, per magnetic atom, are from rougher runs with fewer k-points, on the structure relaxed from parallel spins. With the two compared states relaxed and with the full k-points, the best other state lies 4.5 meV per magnetic atom higher. Most of the moment lies outside the spheres of the atoms that count as magnetic, so these energies aren't couplings between those atoms' spins. One rougher run, whose opposed spins are slight within the atomic spheres, ended 0.8 meV per magnetic atom above parallel spins, and isn't counted among the other states. So parallel spins may lead by less or not at all. The atoms that count as magnetic here are 4/5 of the Ba and all of the Ge."]}}